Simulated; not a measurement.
{"formula": "ZrAl2B28", "space_group": "P1", "property": "effective masses", "method": {"name": "r²SCAN without spin–orbit coupling or phonons, as the bare bands' conductivity masses, averaged over each edge's carriers at 300 K", "program": "The DFT code and BoltzTraP2 26.3.1"}, "notes": ["A carrier's mass is the harmonic mean over directions.", "The distance to the next band is the least at one k-point, among the states within 0.1 eV of the edge.", "The calculated cell is nearly 2 copies of a smaller one. That folds the bands, so the next band can be the same one, brought from another wavevector.", "The remaining notes are on the crystal's structure and ground state.", "In an intermetallic compound, boride, carbide or silicide of a transition metal, the gap in r²SCAN can be too wide as well as too narrow."], "caution": "Some of these results are doubtful; see the notes after them.", "structure": {"cell": {"a": 7.171, "b": 7.207, "c": 10.963, "alpha": 101.21, "beta": 103.1, "gamma": 111.62}, "sites": [["Zr", "1a", 0.0808, -0.0069, 0.0846], ["Zr", "1a", 0.1463, 0.8102, 0.3342], ["Al", "1a", 0.0896, 0.4244, 0.6654], ["Al", "1a", 0.3144, 0.3942, 0.9145], ["Al", "1a", 0.5858, 0.4024, 0.1809], ["Al", "1a", 0.5705, 0.0499, 0.53], ["B", "1a", 0.0376, 0.3658, 0.0088], ["B", "1a", 0.0417, 0.6223, 0.0331], ["B", "1a", 0.0412, 0.4832, 0.8796], ["B", "1a", 0.1068, 0.3174, 0.465], ["B", "1a", 0.1168, 0.1773, 0.3165], ["B", "1a", 0.1197, 0.44, 0.3414], ["B", "1a", 0.1903, 0.7659, 0.5927], ["B", "1a", 0.1913, 0.0069, 0.569], ["B", "1a", 0.1984, 0.7802, 0.7609], ["B", "1a", 0.2027, 0.1592, 0.7178], ["B", "1a", 0.206, 0.0261, 0.8385], ["B", "1a", 0.2732, 0.1816, 0.4752], ["B", "1a", 0.2742, 0.5988, 0.5081], ["B", "1a", 0.277, 0.3715, 0.0976], ["B", "1a", 0.2864, 0.6344, 0.8489], ["B", "1a", 0.289, 0.3653, 0.261], ["B", "1a", 0.3088, 0.7981, 0.1265], ["B", "1a", 0.3528, 0.0046, 0.7244], ["B", "1a", 0.3701, 0.4371, 0.589], ["B", "1a", 0.3743, 0.1757, 0.0003], ["B", "1a", 0.383, 0.2052, 0.3432], ["B", "1a", 0.3858, 0.6234, 0.3765], ["B", "1a", 0.386, 0.4357, 0.7493], ["B", "1a", 0.4542, 0.7773, 0.0071], ["B", "1a", 0.4554, 0.6442, 0.1292], ["B", "1a", 0.461, 0.0253, 0.0897], ["B", "1a", 0.4683, 0.0375, 0.259], ["B", "1a", 0.4692, 0.7966, 0.2839], ["B", "1a", 0.5421, 0.3744, 0.511], ["B", "1a", 0.5406, 0.6285, 0.5357], ["B", "1a", 0.5513, 0.4893, 0.3838], ["B", "1a", 0.6152, 0.1751, 0.8153], ["B", "1a", 0.6176, 0.3189, 0.9697], ["B", "1a", 0.6203, 0.4381, 0.8404], ["B", "1a", 0.6965, 0.0072, 0.0654], ["B", "1a", 0.6963, 0.7705, 0.0909], ["B", "1a", 0.7027, 0.7789, 0.2612], ["B", "1a", 0.7109, 0.1659, 0.2222], ["B", "1a", 0.7154, 0.0312, 0.3404], ["B", "1a", 0.7774, 0.1769, 0.9745], ["B", "1a", 0.7747, 0.3733, 0.5987], ["B", "1a", 0.7801, 0.6008, 0.0076], ["B", "1a", 0.7862, 0.3628, 0.7599], ["B", "1a", 0.7902, 0.6291, 0.3518], ["B", "1a", 0.7999, 0.8, 0.6281], ["B", "1a", 0.85, 0.0059, 0.224], ["B", "1a", 0.8727, 0.4403, 0.0919], ["B", "1a", 0.8721, 0.1762, 0.5005], ["B", "1a", 0.8787, 0.2025, 0.8418], ["B", "1a", 0.8841, 0.628, 0.8765], ["B", "1a", 0.8859, 0.4363, 0.2552], ["B", "1a", 0.9446, 0.644, 0.6309], ["B", "1a", 0.9472, 0.7788, 0.5126], ["B", "1a", 0.953, 0.0262, 0.5925], ["B", "1a", 0.9599, 0.0359, 0.759], ["B", "1a", 0.9616, 0.8015, 0.7865]], "relaxed_in": "r²SCAN", "starting_structure": "a guess, made by putting other elements into another crystal's structure, and relaxing or resizing it with learned potentials"}, "values": {"electron_mass_mₑ": 0.98, "electron_masses_by_direction_mₑ": {"at 11° from [10−1]": 0.56, "at 21° from [101]": 1.6, "at 13° from b": 1.6}, "electron_density_of_states_mass_mₑ": 1.4, "effective_density_of_conduction_states_at_300_K_per_cm3": 4.3e+19, "distance_to_the_next_conduction_band_eV": 0.53, "hole_mass_mₑ": 1.2, "hole_masses_by_direction_mₑ": {"at 20° from b": 0.55, "at 11° from [101]": 2.1, "at 24° from the normal to the bc plane": 4.5}, "hole_density_of_states_mass_mₑ": 1.5, "effective_density_of_valence_states_at_300_K_per_cm3": 4.6e+19, "distance_to_the_next_valence_band_eV": 0.44}, "ground_state": {"method": "r²SCAN", "program": "dft", "energy_above_hull_meV_per_atom": 3, "magnetic_order": "none"}, "notes_on_the_results": {"notes": ["The gap of these bands, 0.25 eV, is well under HSE06's with spin–orbit coupling, 0.55, so their edges may be other states than the real ones, or have other shapes.", "The remaining notes are on the crystal's structure and ground state.", "The crystal's relaxation moved far from the starting structure."], "on_the_method": {"known_error": "These bands' gap is far from HSE06's, which our tests don't cover, and a light band's mass can then be off by a factor of two or more."}}, "run_times": {"this_property": ["r²SCAN single point with band energies, 6 runs (62 atoms, 60 k-points): from 20 s (bands at 1 k-point) to 89 s (bands at 320 k-points) on 16 vCPUs, summing to 6.2 min.", "BoltzTraP2, band interpolation and Boltzmann transport (62 atoms, 4 bands, 595 irreducible k-points): 5 s on 4 vCPUs (Intel Xeon).", "Together these used 1.7 vCPU-hours."]}}